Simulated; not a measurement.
{"material": "I4₁/amd Zr₉S₂(001) on R-3c Al₂O₃(01-12)", "family": "metals on semiconductors and insulators", "design": {"substrate": "Al2O3", "film": "Zr9S2", "fit": 1}, "method": "One abrupt interface between two stoichiometric slabs in vacuum, at 0 K, with the film strained to the substrate. Indices are on the axes of each space group's standard setting. Each crystal was relaxed beforehand in r²SCAN+rVV10 in VASP. The learned potential PET-MAD ranked its faces and endings, and with D3 chose the arrangement, and but for magnetic metals and some other magnets set the film's thinning and inner displacements and each slab's far face, which DFT holds as they are. r²SCAN+rVV10 in our DFT code (PAW, 480 eV, dipole correction) relaxed up to 6 Å on each side of the interface, and the same atoms of each slab alone, for up to three pairs of endings. The values are those of the pair with the highest work of separation less the cost of its two cuts, which is the potential's less what the bare slabs gain in DFT. Band edges are those of the unstrained bulk crystals in HSE06, plus any spin–orbit shift from r²SCAN in VASP, lined up by the atoms' potentials in each slab's middle, and followed to the interface along any field there.", "check_against_measurements": {"summary": "The barriers were compared with published measurements on 249 pairs, whatever face was measured and with a pair's two barriers related by its measured gap, and were 0.45 eV off for electrons and 0.53 for holes (root mean square), with the largest misses on wide gaps. Their differences between two substrates under one metal beat predicting none, though for electrons only narrowly without the gaps of over 5 eV, but those between two metals on one substrate didn't: they were 0.44 eV off against 0.38, though 70% of those measured at 0.2 eV or more had the right sign. The works were compared with those of 62 pairs, mostly from liquid drops on ceramics or glass and then raised by 28% (the median by which the solid metals' calculated surface energies exceed their liquids' measured surface tensions), and were 0.76 J/m² too high on average, most of all on nitrides, SiC and diamond, and their differences were worse than predicting none (1.04 against 0.54 J/m²). The dipole is unchecked. Where two metals' barriers were calculated to differ by 0.65 eV or more, the measured difference was typically a third of that, so a ranking of metals is the calculation's, and may not hold in real contacts. The 25 electron barriers that were calculated at 0.6 eV or less, with 1.5 eV or more for holes, were 0.5 eV too low on average. About a fifth of the library was added after this comparison: most of its magnets, ordered alloys and semimetals, every crystal of over 24 atoms, and those with Pr, Nd or a noble gas. Eleven electron barriers with those metals, seven of them Cr's, were then 0.77 eV off, or 0.43 without Cr on BN, which was 2.2 eV too low. Three more were stopped unfinished.", "properties": {"electron barrier": {"bar": "missed, with an error in a change of substrate of 0.63 eV, against a bar of 0.40 and 1.31 for predicting no change", "least_change_taken_as_resolved": "0.65 eV"}, "hole barrier": {"bar": "missed, with an error in a change of substrate of 0.80 eV, against a bar of 0.40 and 1.71 for predicting no change", "least_change_taken_as_resolved": "0.8 eV"}}, "failed": {"a barrier's change between two metals on one substrate": "an error of 0.44 eV, against a bar of 0.40 and 0.38 for predicting no change", "work of separation": "an error in a change of 1.04 J/m², against a bar of 0.45 and 0.54 for predicting no change"}}, "known_limit": "Against measurements of liquid metals on crystals with a gap, this method's works of separation did worse than predicting no change. They are those of ideal, clean faces, and can be many times the measured ones, above all on diamond, SiC and nitrides. Our DFT code often warns that a k-mesh, which is shifted off Γ, lacks the crystal's symmetry. For 107 bulk crystals with that warning, the HSE06 gaps were within 0.1 eV of VASP's. Its effect on the slabs is untested.", "warnings": ["Only those faces of Zr₉S₂ that have small cells were tried, so it may have one of lower energy.", "Nothing tests how far the two crystals would react in time, or whether this interface could be grown. Other faces, endings or oxygen contents can give very different values."], "substrate": {"formula": "Al2O3", "space_group": "R-3c", "lattice_lengths_A": [4.749, 4.749, 12.952], "face": "(01-12)", "cells_in_the_ending": 1, "outer_planes_before_relaxing": "O₂, Al₂ at 0.4 Å, O₂ at 1.1 Å, Al₂ at 1.8 Å", "on_the_relaxed_bare_face": "each element's outermost atom lies at a depth of 0.0 Å for O and 0.4 Å for Al", "hse06_gap_eV": 8.2, "r2scan_rvv10_gap_without_spin_orbit_coupling_eV": 7.18, "spin_orbit_coupling_included": false, "bare_ionisation_energy_eV": 8.26, "bare_electron_affinity_eV": 0.07}, "film": {"formula": "Zr9S2", "space_group": "I4_1/amd", "lattice_lengths_A": [9.785, 9.785, 19.189], "face": "(001)", "cells_in_the_ending": 1, "outer_planes_before_relaxing": "Zr₂, Zr₅ at 0.9 Å, Zr at 1.2 Å, Zr₂ at 2.0 Å", "on_the_relaxed_bare_face": "each element's outermost atom lies at a depth of 0.0 Å for Zr and 3.2 Å for S", "note": "The lattice lengths are the unstrained crystal's, and the bare levels the strained film's.", "bare_work_function_eV": 3.63}, "fit": "1 cell of Zr₉S₂(001) on 4 of Al₂O₃(01-12), with [010] along [2-1-10], in 97.2 Å² and 266 atoms; the film is strained by +4.5% and −2.9% in the plane and −0.3% along its normal", "values": {"electron_barrier_eV": 3.29, "hole_barrier_eV": 4.91, "work_of_separation_J_per_m2": 2.16, "shortest_distance_across_A": 2.17, "interface_dipole_eV": 0.28}, "standard_errors": {}, "definitions": {"electron_barrier_eV": "The substrate's conduction edge less the Fermi level.", "hole_barrier_eV": "The Fermi level less the substrate's valence edge.", "work_of_separation_J_per_m2": "The energy to part the interface into two relaxed slabs, with the film still strained.", "shortest_distance_across_A": "The shortest distance between an atom of the substrate and one of the film.", "interface_dipole_eV": "How far joining raises the film's levels against the substrate's, from where a common vacuum level puts them."}, "search": ["the learned potential PET-MAD, with D3's dispersion, relaxed 32 placings of 2 pairs of endings, and has a work of separation of 2.10 J/m² for this one", "Al₂O₃ ends, before relaxing and in one cell of its face, in O₂, Al₂ at 0.4 Å, O₂ at 1.1 Å, Al₂ at 1.8 Å", "Zr₉S₂ ends, before relaxing and in one cell of its face, in Zr₂, Zr₅ at 0.9 Å, Zr at 1.2 Å, Zr₂ at 2.0 Å"], "other_endings": ["in the same DFT with Zr₉S₂ ending in Zr₂, Zr₂ at 0.7 Å, S₄ at 1.1 Å, Zr₂ at 1.4 Å, which ranks 0.53 J/m² behind: electron barrier 3.16 eV, hole barrier 5.04 eV, dipole +0.41 eV and work of separation 1.64 J/m², with a bare work function of 3.64 eV for Zr₉S₂ and Zr–O nearest across (its joined cell's furthest atom, of Zr, moved 0.84 Å)"], "bonding": "shortest distance across 2.17 Å (Zr–O, the film's atom first); contacts within 1.17 times their covalent radii and 0.7 Å of both atoms' shortest: Zr–O 11.3 per nm² at 2.17–2.52 Å, Zr–Al 4.1 per nm² at 2.59–3.23 Å", "structure": {"cell_A": [[9.498, 0.0, 0.0], [0.0, 10.229, 0.0], [0.0, 0.0, 44.8]], "symbols": "O O Al Al O O Al Al O O O O Al Al O O Al Al O O O O Al Al O O Al Al O O O O Al Al O O Al Al O O O O Al Al O O Al Al O O O O Al Al O O Al Al O O O O Al Al O O Al Al O O O O Al Al O O Al Al O O O O Al Al O O Al Al O O O O Al Al O O Al Al O O O O Al Al O O Al Al O O O O Al Al O O Al Al O O O O Al Al O O Al Al O O O O Al Al O O Al Al O O O O Al Al O O Al Al O O O O Al Al O O Al Al O O O O Al Al O O Al Al O O O O Al Al O O Al Al O O O O Al Al O O Al Al O O O O Al Al O O Al Al O O Zr Zr Zr Zr S S S S Zr Zr Zr Zr Zr Zr Zr Zr Zr Zr Zr Zr Zr Zr Zr Zr Zr Zr S S S S Zr Zr Zr Zr Zr Zr Zr Zr Zr Zr Zr Zr Zr Zr Zr Zr Zr Zr S S S S Zr Zr Zr Zr Zr Zr Zr Zr Zr Zr Zr Zr Zr Zr", "substrate_atoms": 200, "positions_from_the_learned_potential_A": [[3.14, 1.02, 7.2], [3.98, 3.57, 7.2], [4.61, 0.12, 7.61], [2.51, 2.68, 7.61], [1.44, 4.15, 8.11], [0.93, 1.6, 8.11], [2.36, 0.47, 8.89], [0.02, 3.03, 8.89], [4.01, 4.85, 9.34], [3.11, 2.29, 9.34], [0.74, 3.12, 10.62], [1.64, 0.56, 10.61], [2.38, 2.35, 11.0], [4.75, 4.91, 11.0], [3.83, 1.23, 11.71], [3.29, 3.79, 11.71], [0.0, 2.68, 12.42], [2.37, 0.12, 12.42], [1.65, 1.91, 12.77], [0.73, 4.47, 12.77], [3.1, 0.21, 14.12], [4.02, 2.76, 14.12], [4.75, 4.55, 14.47], [2.37, 2.0, 14.47], [1.45, 3.44, 15.18], [0.92, 0.88, 15.18], [2.37, 4.88, 15.89], [0.0, 2.32, 15.89], [4.02, 4.11, 16.24], [3.1, 1.56, 16.24], [0.73, 2.41, 17.59], [1.65, 4.97, 17.59], [2.37, 1.64, 17.94], [4.75, 4.2, 17.94], [3.83, 0.53, 18.67], [3.29, 3.08, 18.66], [0.01, 1.96, 19.33], [2.38, 4.53, 19.35], [1.64, 1.18, 19.75], [0.73, 3.75, 19.68], [3.13, 4.6, 21.04], [4.07, 2.05, 21.08], [4.75, 3.83, 21.42], [2.46, 1.24, 21.42], [1.49, 2.69, 22.08], [0.86, 0.14, 22.28], [2.36, 4.18, 22.81], [0.03, 1.79, 22.73], [3.97, 3.36, 23.22], [3.11, 0.82, 23.18], [3.14, 6.13, 7.2], [3.98, 8.69, 7.2], [4.61, 5.24, 7.61], [2.51, 7.79, 7.61], [1.44, 9.27, 8.11], [0.93, 6.71, 8.11], [2.36, 5.59, 8.89], [0.02, 8.15, 8.89], [4.01, 9.96, 9.34], [3.11, 7.41, 9.34], [0.74, 8.23, 10.62], [1.64, 5.68, 10.61], [2.38, 7.46, 11.0], [4.75, 10.02, 11.0], [3.83, 6.35, 11.71], [3.29, 8.91, 11.71], [0.0, 7.79, 12.42], [2.37, 5.23, 12.42], [1.65, 7.02, 12.77], [0.73, 9.58, 12.77], [3.1, 5.32, 14.12], [4.02, 7.88, 14.12], [4.75, 9.67, 14.47], [2.37, 7.11, 14.47], [1.45, 8.55, 15.18], [0.92, 6.0, 15.18], [2.37, 10.0, 15.89], [0.0, 7.44, 15.89], [4.02, 9.23, 16.24], [3.1, 6.67, 16.24], [0.73, 7.53, 17.59], [1.65, 10.08, 17.59], [2.37, 6.76, 17.94], [4.75, 9.32, 17.94], [3.83, 5.64, 18.65], [3.29, 8.2, 18.65], [0.0, 7.09, 19.34], [2.38, 9.63, 19.37], [1.65, 6.32, 19.72], [0.72, 8.88, 19.74], [3.08, 9.72, 21.09], [4.06, 7.18, 21.03], [4.71, 8.9, 21.49], [2.48, 6.42, 21.38], [1.44, 7.82, 22.13], [0.94, 5.21, 22.0], [2.41, 9.26, 23.04], [0.07, 6.61, 22.62], [3.98, 8.43, 23.23], [3.06, 5.91, 23.14], [7.89, 1.02, 7.2], [8.73, 3.57, 7.2], [9.36, 0.12, 7.61], [7.26, 2.68, 7.61], [6.19, 4.15, 8.11], [5.68, 1.6, 8.11], [7.11, 0.47, 8.89], [4.77, 3.03, 8.89], [8.76, 4.85, 9.34], [7.86, 2.29, 9.34], [5.49, 3.12, 10.62], [6.39, 0.56, 10.61], [7.12, 2.35, 11.0], [9.5, 4.91, 11.0], [8.58, 1.23, 11.71], [8.04, 3.79, 11.71], [4.75, 2.68, 12.42], [7.12, 0.12, 12.42], [6.4, 1.91, 12.77], [5.48, 4.47, 12.77], [7.85, 0.21, 14.12], [8.77, 2.76, 14.12], [9.5, 4.55, 14.47], [7.12, 2.0, 14.47], [6.2, 3.44, 15.18], [5.67, 0.88, 15.18], [7.12, 4.88, 15.89], [4.75, 2.32, 15.89], [8.77, 4.11, 16.24], [7.85, 1.56, 16.24], [5.48, 2.41, 17.59], [6.4, 4.97, 17.59], [7.12, 1.64, 17.94], [9.5, 4.2, 17.94], [8.58, 0.52, 18.66], [8.04, 3.09, 18.66], [4.75, 1.97, 19.36], [7.11, 4.54, 19.35], [6.39, 1.2, 19.73], [5.49, 3.76, 19.74], [7.82, 4.64, 21.06], [8.76, 2.07, 21.03], [9.44, 3.87, 21.31], [7.11, 1.25, 21.42], [6.23, 2.69, 22.22], [5.67, 0.14, 22.25], [7.1, 4.2, 22.88], [4.77, 1.62, 22.99], [8.78, 3.43, 23.12], [7.91, 0.89, 23.24], [7.89, 6.13, 7.2], [8.73, 8.69, 7.2], [9.36, 5.24, 7.61], [7.26, 7.79, 7.61], [6.19, 9.27, 8.11], [5.68, 6.71, 8.11], [7.11, 5.59, 8.89], [4.77, 8.15, 8.89], [8.76, 9.96, 9.34], [7.86, 7.41, 9.34], [5.49, 8.23, 10.62], [6.39, 5.68, 10.61], [7.12, 7.46, 11.0], [9.5, 10.02, 11.0], [8.58, 6.35, 11.71], [8.04, 8.91, 11.71], [4.75, 7.79, 12.42], [7.12, 5.23, 12.42], [6.4, 7.02, 12.77], [5.48, 9.58, 12.77], [7.85, 5.32, 14.12], [8.77, 7.88, 14.12], [9.5, 9.67, 14.47], [7.12, 7.11, 14.47], [6.2, 8.55, 15.18], [5.67, 6.0, 15.18], [7.12, 10.0, 15.89], [4.75, 7.44, 15.89], [8.77, 9.23, 16.24], [7.85, 6.67, 16.24], [5.48, 7.53, 17.59], [6.4, 10.08, 17.59], [7.12, 6.76, 17.94], [9.5, 9.32, 17.94], [8.58, 5.64, 18.66], [8.04, 8.2, 18.66], [4.75, 7.1, 19.35], [7.11, 9.64, 19.37], [6.39, 6.33, 19.73], [5.48, 8.88, 19.76], [7.84, 9.75, 21.08], [8.73, 7.16, 21.05], [9.46, 8.97, 21.43], [7.05, 6.43, 21.44], [6.2, 7.84, 22.27], [5.66, 5.28, 22.2], [7.02, 9.31, 23.03], [4.75, 6.74, 23.16], [8.71, 8.55, 23.19], [7.9, 5.94, 23.28], [9.45, 0.21, 37.6], [9.45, 7.62, 37.6], [6.59, 9.03, 37.27], [2.81, 9.03, 37.27], [2.2, 1.5, 37.4], [7.2, 1.5, 37.4], [7.2, 6.33, 37.39], [2.2, 6.32, 37.4], [4.7, 6.5, 36.72], [4.7, 1.32, 36.72], [2.94, 3.91, 36.15], [6.46, 3.91, 36.15], [9.46, 2.45, 35.75], [9.45, 5.37, 35.75], [9.46, 9.02, 34.89], [7.12, 0.73, 34.83], [7.1, 7.09, 34.83], [2.29, 7.08, 34.83], [2.3, 0.73, 34.83], [4.7, 9.02, 34.83], [4.71, 5.34, 33.85], [4.71, 2.47, 33.85], [1.6, 3.91, 33.5], [7.81, 3.91, 33.5], [9.48, 1.13, 32.77], [9.43, 6.69, 32.77], [2.54, 6.23, 32.4], [6.85, 6.23, 32.4], [6.87, 1.58, 32.4], [2.56, 1.59, 32.4], [7.4, 9.06, 32.12], [2.01, 8.98, 32.12], [4.71, 7.31, 31.36], [4.7, 0.51, 31.36], [3.28, 3.89, 30.96], [6.13, 3.93, 30.96], [9.45, 3.91, 30.19], [7.75, 1.39, 30.02], [1.66, 1.32, 30.0], [1.66, 6.43, 30.01], [7.75, 6.51, 30.0], [9.46, 9.03, 29.82], [6.06, 9.04, 29.13], [3.27, 9.02, 29.06], [4.69, 5.65, 28.66], [4.69, 2.16, 28.68], [2.1, 3.89, 27.73], [7.35, 3.88, 27.92], [6.8, 6.64, 27.67], [2.6, 6.71, 27.6], [2.58, 1.12, 27.57], [6.84, 1.23, 27.59], [9.46, 1.6, 27.25], [9.44, 6.14, 27.42], [7.75, 9.07, 26.89], [1.56, 9.01, 26.64], [4.8, 7.69, 26.19], [4.8, 0.28, 26.23], [4.57, 3.79, 25.28], [2.24, 6.1, 25.13], [2.35, 1.73, 25.04], [7.13, 2.02, 25.14], [6.76, 5.56, 25.39], [0.08, 3.93, 25.12], [9.42, 10.2, 24.6], [8.92, 7.34, 24.99]], "relaxed_positions_A": [[3.14, 1.02, 7.2], [3.98, 3.57, 7.2], [4.61, 0.12, 7.61], [2.51, 2.68, 7.61], [1.44, 4.15, 8.11], [0.93, 1.6, 8.11], [2.36, 0.47, 8.89], [0.02, 3.03, 8.89], [4.01, 4.85, 9.34], [3.11, 2.29, 9.34], [0.74, 3.12, 10.62], [1.64, 0.56, 10.61], [2.38, 2.35, 11.0], [4.75, 4.91, 11.0], [3.83, 1.23, 11.71], [3.29, 3.79, 11.71], [0.0, 2.68, 12.42], [2.37, 0.12, 12.42], [1.65, 1.91, 12.77], [0.73, 4.47, 12.77], [3.1, 0.21, 14.12], [4.02, 2.76, 14.12], [4.75, 4.55, 14.47], [2.37, 2.0, 14.47], [1.45, 3.44, 15.18], [0.92, 0.88, 15.18], [2.37, 4.88, 15.89], [0.0, 2.32, 15.89], [4.02, 4.11, 16.24], [3.1, 1.56, 16.24], [0.73, 2.41, 17.59], [1.65, 4.97, 17.59], [2.37, 1.64, 17.94], [4.75, 4.2, 17.94], [3.83, 0.53, 18.65], [3.29, 3.08, 18.65], [0.01, 1.95, 19.34], [2.38, 4.53, 19.35], [1.64, 1.18, 19.74], [0.73, 3.75, 19.69], [3.13, 4.6, 21.03], [4.06, 2.04, 21.07], [4.75, 3.83, 21.43], [2.45, 1.23, 21.43], [1.49, 2.7, 22.07], [0.86, 0.14, 22.29], [2.38, 4.18, 22.79], [0.02, 1.78, 22.74], [3.99, 3.38, 23.19], [3.11, 0.84, 23.18], [3.14, 6.13, 7.2], [3.98, 8.69, 7.2], [4.61, 5.24, 7.61], [2.51, 7.79, 7.61], [1.44, 9.27, 8.11], [0.93, 6.71, 8.11], [2.36, 5.59, 8.89], [0.02, 8.15, 8.89], [4.01, 9.96, 9.34], [3.11, 7.41, 9.34], [0.74, 8.23, 10.62], [1.64, 5.68, 10.61], [2.38, 7.46, 11.0], [4.75, 10.02, 11.0], [3.83, 6.35, 11.71], [3.29, 8.91, 11.71], [0.0, 7.79, 12.42], [2.37, 5.23, 12.42], [1.65, 7.02, 12.77], [0.73, 9.58, 12.77], [3.1, 5.32, 14.12], [4.02, 7.88, 14.12], [4.75, 9.67, 14.47], [2.37, 7.11, 14.47], [1.45, 8.55, 15.18], [0.92, 6.0, 15.18], [2.37, 10.0, 15.89], [0.0, 7.44, 15.89], [4.02, 9.23, 16.24], [3.1, 6.67, 16.24], [0.73, 7.53, 17.59], [1.65, 10.08, 17.59], [2.37, 6.76, 17.94], [4.75, 9.32, 17.94], [3.83, 5.64, 18.64], [3.29, 8.21, 18.64], [-0.0, 7.08, 19.36], [2.38, 9.63, 19.37], [1.65, 6.32, 19.71], [0.72, 8.87, 19.74], [3.08, 9.73, 21.07], [4.03, 7.17, 21.01], [4.68, 8.89, 21.49], [2.45, 6.43, 21.39], [1.44, 7.84, 22.14], [0.94, 5.23, 22.02], [2.42, 9.26, 23.1], [0.06, 6.62, 22.7], [4.0, 8.44, 23.21], [3.05, 5.93, 23.15], [7.89, 1.02, 7.2], [8.73, 3.57, 7.2], [9.36, 0.12, 7.61], [7.26, 2.68, 7.61], [6.19, 4.15, 8.11], [5.68, 1.6, 8.11], [7.11, 0.47, 8.89], [4.77, 3.03, 8.89], [8.76, 4.85, 9.34], [7.86, 2.29, 9.34], [5.49, 3.12, 10.62], [6.39, 0.56, 10.61], [7.12, 2.35, 11.0], [9.5, 4.91, 11.0], [8.58, 1.23, 11.71], [8.04, 3.79, 11.71], [4.75, 2.68, 12.42], [7.12, 0.12, 12.42], [6.4, 1.91, 12.77], [5.48, 4.47, 12.77], [7.85, 0.21, 14.12], [8.77, 2.76, 14.12], [9.5, 4.55, 14.47], [7.12, 2.0, 14.47], [6.2, 3.44, 15.18], [5.67, 0.88, 15.18], [7.12, 4.88, 15.89], [4.75, 2.32, 15.89], [8.77, 4.11, 16.24], [7.85, 1.56, 16.24], [5.48, 2.41, 17.59], [6.4, 4.97, 17.59], [7.12, 1.64, 17.94], [9.5, 4.2, 17.94], [8.57, 0.52, 18.65], [8.04, 3.09, 18.65], [4.75, 1.97, 19.37], [7.11, 4.54, 19.36], [6.39, 1.19, 19.73], [5.49, 3.76, 19.73], [7.82, 4.63, 21.06], [8.76, 2.06, 21.03], [9.46, 3.87, 21.33], [7.11, 1.29, 21.41], [6.22, 2.7, 22.17], [5.68, 0.15, 22.24], [7.11, 4.19, 22.88], [4.76, 1.63, 22.98], [8.8, 3.44, 23.11], [7.91, 0.88, 23.28], [7.89, 6.13, 7.2], [8.73, 8.69, 7.2], [9.36, 5.24, 7.61], [7.26, 7.79, 7.61], [6.19, 9.27, 8.11], [5.68, 6.71, 8.11], [7.11, 5.59, 8.89], [4.77, 8.15, 8.89], [8.76, 9.96, 9.34], [7.86, 7.41, 9.34], [5.49, 8.23, 10.62], [6.39, 5.68, 10.61], [7.12, 7.46, 11.0], [9.5, 10.02, 11.0], [8.58, 6.35, 11.71], [8.04, 8.91, 11.71], [4.75, 7.79, 12.42], [7.12, 5.23, 12.42], [6.4, 7.02, 12.77], [5.48, 9.58, 12.77], [7.85, 5.32, 14.12], [8.77, 7.88, 14.12], [9.5, 9.67, 14.47], [7.12, 7.11, 14.47], [6.2, 8.55, 15.18], [5.67, 6.0, 15.18], [7.12, 10.0, 15.89], [4.75, 7.44, 15.89], [8.77, 9.23, 16.24], [7.85, 6.67, 16.24], [5.48, 7.53, 17.59], [6.4, 10.08, 17.59], [7.12, 6.76, 17.94], [9.5, 9.32, 17.94], [8.58, 5.64, 18.66], [8.04, 8.2, 18.66], [4.75, 7.09, 19.36], [7.11, 9.63, 19.37], [6.39, 6.32, 19.73], [5.48, 8.88, 19.75], [7.84, 9.74, 21.09], [8.75, 7.16, 21.07], [9.51, 8.95, 21.44], [7.06, 6.4, 21.46], [6.19, 7.84, 22.23], [5.65, 5.29, 22.19], [7.08, 9.31, 22.83], [4.75, 6.74, 23.16], [8.7, 8.54, 23.21], [7.85, 5.94, 23.26], [9.54, 0.23, 37.66], [9.54, 7.64, 37.67], [6.68, 9.05, 37.33], [2.89, 9.05, 37.33], [2.29, 1.52, 37.46], [7.28, 1.52, 37.47], [7.28, 6.35, 37.46], [2.29, 6.35, 37.46], [4.78, 6.53, 36.79], [4.79, 1.35, 36.78], [3.03, 3.93, 36.21], [6.55, 3.93, 36.21], [9.54, 2.47, 35.82], [9.53, 5.4, 35.82], [9.54, 9.05, 34.96], [7.2, 0.76, 34.9], [7.19, 7.12, 34.89], [2.38, 7.11, 34.9], [2.39, 0.75, 34.89], [4.79, 9.05, 34.89], [4.79, 5.37, 33.91], [4.8, 2.5, 33.91], [1.68, 3.93, 33.56], [7.89, 3.93, 33.57], [9.57, 1.15, 32.83], [9.51, 6.71, 32.84], [2.63, 6.26, 32.47], [6.94, 6.26, 32.46], [6.95, 1.61, 32.47], [2.65, 1.61, 32.46], [7.48, 9.09, 32.18], [2.1, 9.01, 32.18], [4.79, 7.33, 31.43], [4.79, 0.53, 31.43], [3.37, 3.91, 31.02], [6.21, 3.96, 31.02], [9.54, 3.94, 30.25], [7.84, 1.41, 30.08], [1.75, 1.34, 30.07], [1.74, 6.45, 30.08], [7.84, 6.53, 30.07], [9.54, 9.05, 29.89], [6.13, 9.05, 29.18], [3.33, 9.03, 29.11], [4.78, 5.75, 28.75], [4.77, 2.13, 28.81], [2.19, 3.92, 27.89], [7.38, 3.93, 28.05], [6.94, 6.67, 27.67], [2.68, 6.68, 27.62], [2.64, 1.19, 27.62], [6.93, 1.3, 27.66], [9.53, 1.67, 27.34], [9.58, 6.11, 27.5], [7.86, 9.16, 27.04], [1.61, 9.0, 26.73], [4.84, 7.71, 26.25], [4.83, 0.41, 26.36], [4.54, 3.7, 25.3], [2.16, 6.17, 25.11], [2.33, 1.69, 25.05], [7.16, 2.02, 25.21], [6.67, 5.45, 25.43], [0.08, 3.94, 25.13], [9.43, 10.13, 24.62], [8.77, 7.34, 25.06]], "largest_force_eV_per_A": 0.098}, "run_times": ["structure search with the learned potential PET-MAD and D3 (266 atoms): 1,073 s on 16 vCPUs (AMD EPYC).", "r²SCAN+rVV10 potentials and edges of a bulk crystal in our DFT code (10 atoms): 8 s on 16 vCPUs (AMD EPYC).", "HSE06 band edges of a bulk crystal in our DFT code (10 atoms): 20 s on 16 vCPUs (Intel Xeon).", "r²SCAN+rVV10 relaxation of a slab in our DFT code, 5 runs (66 to 266 atoms): 85 to 3,072 s each on 16 vCPUs (AMD EPYC, Intel Xeon).", "r²SCAN+rVV10 single point of a slab in our DFT code, 2 runs (266 atoms): 422 to 427 s each on 60 vCPUs (Intel Xeon).", "r²SCAN+rVV10 single point of a slab in our DFT code, 3 runs (66 to 200 atoms): 78 to 327 s each on 16 vCPUs (AMD EPYC, Intel Xeon)."]}